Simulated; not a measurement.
{"guest": "O", "face": "W(110)", "about": "O on the face and between the atoms under it. That bears on whether it gathers at the face of a growing film of W, or is buried in it.", "coverage": "9 O atoms in the cell, or 15.8 on each nm²", "method": "Plane-wave PAW DFT in VASP 6.6.1, with its usual datasets at 450 eV. rev-vdW-DF2 made the structures, from the proposals of the learned potential PET-MAD. RPBE, BEEF-vdW and r²SCAN+rVV10 are single points on those, with all lengths scaled to each one's own lattice. The face is an ideal one, in a small cell with no other defect, and energies are electronic unless they say otherwise. The slab is W48, 11.1 Å thick with its lowest 16 atoms held, in a cell of 0.57 nm² by 24.7 Å. Its k-mesh is 3×3 for structures and 5×5 for energies, which are extrapolated from a Gaussian smearing of 0.2 eV, and have a dipole correction. The slab's runs have no spin, and each state was tested for a magnet from one start in rev-vdW-DF2. Against rev-vdW-DF2's, lengths are +0.8% in RPBE, +0.5% in BEEF-vdW, -0.1% in r²SCAN+rVV10. A depth is measured from the surface that a ball of radius 4 Å traces as it rolls over the film's nuclei. An atom is on the face where that is negative, shallow down to 2.15 Å, and deep from there to 4.3 Å.", "search": "PET-MAD relaxed 64 layers on the lone atom's sites, and DFT 2 of them.", "outcome": "No layer was found that both stays on the face as separate atoms and leaves the film's atoms on their sites, so no guest was taken under. In rev-vdW-DF2 the starts ended 2 with one of the layer's guests under the face. In the lowest, the guests' depths are -1.6, -1.6, -1.6, -1.6, -1.6, -1.6, -1.6, -1.6 and 0.7 Å, and a film atom has moved by 0.4 Å.", "run_times": ["rev-vdW-DF2 single points on a crystal at several volumes in VASP (1 atoms): 403 s on 16 vCPUs (AMD EPYC).", "RPBE single points on a crystal at several volumes in VASP (1 atoms): 21 s on 16 vCPUs (AMD EPYC).", "BEEF-vdW single points on a crystal at several volumes in VASP (1 atoms): 228 s on 16 vCPUs (Intel Xeon).", "r²SCAN+rVV10 single points on a crystal at several volumes in VASP (1 atoms): 94 s on 16 vCPUs (AMD EPYC).", "a search with the learned potential PET-MAD, 2 runs (48 to 57 atoms): 45 to 240 s each on 16 vCPUs (AMD EPYC).", "rev-vdW-DF2 relaxation of a slab in VASP, with the learned potential PET-MAD choosing the steps, 4 runs (48 to 57 atoms): 717 to 6,200 s each on 16 vCPUs (AMD EPYC).", "rev-vdW-DF2 single point on a slab in VASP, with Bader's charges by critic2 (48 atoms): 610 s on 16 vCPUs (AMD EPYC).", "RPBE, BEEF-vdW and r²SCAN+rVV10 single points on a slab in VASP (48 atoms): 2,260 s on 16 vCPUs (AMD EPYC).", "rev-vdW-DF2 test for spin in VASP (48 atoms): 1,117 s on 16 vCPUs (AMD EPYC).", "rev-vdW-DF2 relaxation of a molecule, and its single points in four functionals, in VASP, 2 runs (2 to 3 atoms): 132 to 209 s each on 16 vCPUs (AMD EPYC)."]}